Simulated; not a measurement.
{"formula": "La3MnC3", "space_group": "Cmcm", "property": "magnetic ordering temperature, exchange couplings and magnons", "method": {"name": "r²SCAN linear response, with a classical Monte Carlo", "program": "The DFT code and UppASD 6.0.2"}, "notes": ["The spins are turned slightly, with all the electrons free to relax, and the energy is mapped on E = −Σ J e·e over pairs of unit vectors, so a positive J favours parallel spins.", "The Curie–Weiss temperature is much rougher than an ordering temperature, and can have the wrong sign where couplings compete.", "A coupling's neighbours are the number of such pairs that an atom of its first site has, on average.", "The remaining notes are on the crystal's structure and ground state.", "r²SCAN can give a metal moments that are too large, or that the real one lacks, and can choose the wrong order."], "caution": "Some of these results are doubtful; see the notes after them.", "values": {"neel_temperature_K": 111, "mean_field_temperature_K": 200, "curie_weiss_temperature_K": 88, "model_keeps_the_order": true, "magnon_bandwidth_meV": 249, "fastest_magnon_speed_km_per_s": 56, "slowest_magnon_speed_km_per_s": 19, "mean_spins_with_what_they_induce_μB": {"Mn": 0.73}, "chief_couplings": [{"pair": "Mn–Mn", "distance_Å": 5.15, "neighbours": 2, "spins": "opposed", "J_meV": -0.08}, {"pair": "Mn–Mn", "distance_Å": 5.3, "neighbours": 4, "spins": "opposed", "J_meV": -0.21}, {"pair": "Mn–Mn", "distance_Å": 5.53, "neighbours": 2, "spins": "parallel", "J_meV": 16.7}, {"pair": "Mn–Mn", "distance_Å": 6.95, "neighbours": 4, "spins": "parallel", "J_meV": 0.9}, {"pair": "Mn–Mn", "distance_Å": 6.99, "neighbours": 2, "spins": "opposed", "J_meV": -6.0}, {"pair": "Mn–Mn", "distance_Å": 8.88, "neighbours": 8, "spins": "parallel", "J_meV": -0.2}, {"pair": "Mn–Mn", "distance_Å": 10.2, "neighbours": 4, "spins": "opposed", "J_meV": -0.31}]}, "structure": {"cell": {"a": 8.798, "b": 10.766, "c": 5.532}, "sites": [["La", "4c", 0, 0.1105, 0.25], ["La", "8g", 0.2035, 0.378, 0.25], ["Mn", "4c", 0, 0.7018, 0.25], ["C", "4c", 0, 0.8734, 0.25], ["C", "8g", 0.1851, 0.6339, 0.25]], "relaxed_in": "r²SCAN", "starting_structure": "a guess, made by putting other elements into a known structure and scaling its cell"}, "ground_state": {"method": "r²SCAN", "program": "dft", "energy_above_hull_meV_per_atom": 94, "magnetic_order": "antiferromagnetic"}, "notes_on_the_results": {"notes": ["In this calculation it is a metal.", "All of one atom's couplings add up to: Mn +51.8 meV. In such a sum each counts as positive where it favours this order. The model fades them out between 12 and 24 Å, and each sum is of the faded ones, though the chief couplings are given whole. In the model, parallel spins lie 14 meV per spin above this order, with the structure held.", "In the model this order is stable against every small turn, so no spiral, canting or other order lies lower.", "Moments this small change their size as they turn, which the model leaves out, so the temperatures may be wrong by a factor of two or more.", "The magnons are from linear spin-wave theory without anisotropy. The higher magnons would be broadened by the electrons' spin flips. The model holds these small moments at a fixed size, so its magnons may be far off.", "The response is on a k-mesh of 441 points, with a smearing of 0.1 eV.", "A metal's distant couplings converge slowly. In our test on 142 metals of up to 16 atoms, by the force theorem, a k-mesh 1.5 times as fine, with the couplings faded out by 36 Å, changed the mean-field temperature by a median 1%. It changed those stiffnesses and magnon speeds that we would give as values by a median 3%, and one in ten by over 14%, and it reversed the order's stability against small turns in 9 of the metals."]}, "run_times": {"this_property": ["r²SCAN single point (14 atoms, 54 k-points, spin-polarised, light settings): 26 s on 4 vCPUs (AMD EPYC).", "r²SCAN single point with exchange couplings (14 atoms, 441 k-points, spin-polarised): 6.1 min on 16 vCPUs (Intel Xeon).", "UppASD, classical Heisenberg Monte Carlo temperature scan with the model's ground state and spin waves (2 spins and 460 couplings per cell, supercells of some thousands of spins): 3.4 min on 2 vCPUs (AMD EPYC).", "Together these used 1.8 vCPU-hours."]}}